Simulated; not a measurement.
{"subject": "Diffusion of Si's own atoms, at charge 0, along the Σ9 (114)[1-10] symmetric tilt boundary of Si (diamond)", "series": ["Diffusion of the host's own atoms along grain boundaries of Si (diamond), in which the boundary changes"], "method": "Plane-wave PAW r²SCAN, at a cutoff of 300 eV, with no spin–orbit coupling, zero-point energy, tunnelling or entropy. The periodic cell has 384 sites and one defect, 15.4 Å from its images. Its size is fixed, as are the atoms at its second boundary, 15.8 Å away. The perfect crystal's cell has 216 sites, and meshes that are about as dense. A learned potential proposed the defect's forms and the hops between them, some of several atoms at once, within about 4.5 Å of the boundary. An optimiser of ours then relaxed on r²SCAN's forces the forms that might be lowest, and the forms and saddles of the lowest routes, aiming at 0.03 eV/Å, on 2 k-points and with a Gaussian smearing of 0.01 eV. Those runs had no spin. For some lesser hop it found only a path that stays under the route's top, and no saddle. Hops in which atoms pass from site to site in a ring round the cell were left out. Each relaxed hop was traced from end to end, in steps that move no atom by more than about 0.7 Å, so a short one may have no points but its ends and its top. No frequencies were calculated. Each energy is a single point on 2 k-points, with a search for lower electronic states, extrapolated from a smearing of 0.01 eV. In the hybrids that search is the program's lighter one. The other methods are such single points on r²SCAN's deciding structures, on 2 k-points, scaled to their own volume of Si: HSE06 (300 eV, lengths × 0.999), DD-PBE0 (300 eV, lengths × 1.0024) and PBEsol (300 eV, lengths × 0.9978). Lengths, charges and moments are r²SCAN's. DD-PBE0 is a dielectric-dependent hybrid, whose share of exact exchange, 0.085, is one over r²SCAN's electronic permittivity of the host. Levels are means over the k-points, counted from the perfect crystal's valence edge. One with little share near the defect is the host's. A route is a chain of hops that carries the defect on without end, at least partly along the named direction, and its migration barrier is its highest point over that defect's lowest form. An activation energy adds the cost of forming that defect, with the host's atoms taken from or given to the perfect crystal.", "known_errors": "In random cases with a gap, a second search, twice as hard and on another potential, changed the easiest direction's value by 0.14 eV on average (10% of the mean value), and by over 0.1 eV in 2 of 12, and the other direction's by 0.05 eV on average (3% of the mean value), and by over 0.1 eV in 1 of 10. In tests, mostly of metals' grain boundaries, a new search in a cell of about twice the area changed the easiest direction's value by 0.15 eV on average (8% of the mean value), and by over 0.1 eV in 7 of 12, and the other direction's by 0.13 eV on average (6% of the mean value), and by over 0.1 eV in 3 of 11. One ordered boundary or interface at 0 K isn't a real one, which is more disordered and has many routes.", "lab_check": "Too few measurements could be compared to pass or fail our migration barriers in semiconductors. The mean error of r²SCAN was 1.39 eV for 5 activation energies of guests in polycrystalline Si, two of them of one guest (51% of their size, with 4 of ours too low). A dopant's measured one includes the cost of forming the defect that carries it, which a migration barrier doesn't. Counted instead from the dopant on its site, as we did only afterwards, As's two values are 30 and 33% too low.", "clean_boundary": {"method": "r²SCAN", "crystal": "diamond", "sigma": 9, "disorientation_deg": 38.94, "energy_J_m2": 0.45, "excess_volume_A": 0.36, "work_of_separation_J_m2": 2.78, "roomiest_hole_radius_A": 2.93, "roomiest_hole_radius_in_the_bulk_A": 2.36, "repeat_in_coincidence_cells": 2, "found_by": "A search of 5,952 trials on interatomic potentials, ranked by the learned PET-MAD, varied the grains' slide, the boundary's number of atoms and its repeat, at the crystal's composition. r²SCAN relaxed the lowest candidates, and this is the lowest of those that ended soundly, or the simplest that ties with it."}, "gap_of_the_perfect_crystal_eV": {"r²SCAN": 0.77, "HSE06": 1.13, "DD-PBE0": 0.99, "PBEsol": 0.47}, "doubts": ["Some of these results are doubtful; see the notes after them."], "in_the_perfect_crystal": [{"defect": "the Si vacancy", "searched": {"PET-MAD": {"starts": 5, "forms": 2, "paths": 6}, "r²SCAN": {"forms": 2, "paths": 1, "further_tops_looked_at": 1}}, "forms": [{"form": "A", "emptiest_Si_site_before_it_was_emptied": {"neighbours_A": {"Si": [2.36, 2.36, 2.36, 2.36]}, "next_atom_beyond_those_A": 3.85, "Voronoi_volume_A3": 20.2}, "nearest_atom_to_that_site_now_A": 2.09, "levels": {"r²SCAN": {"highest_filled": {"eV": -0.06, "share_near_the_defect": 0.19}, "lowest_empty": {"eV": 0.59, "share_near_the_defect": 0.39}}, "HSE06": {"highest_filled": {"eV": -0.03, "share_near_the_defect": 0.21}, "lowest_empty": {"eV": 0.92, "share_near_the_defect": 0.4}}}, "over_the_lowest_form_eV": {"r²SCAN": 0.0}}, {"form": "B", "emptiest_Si_site_before_it_was_emptied": {"neighbours_A": {"Si": [2.36, 2.36, 2.36, 2.36]}, "next_atom_beyond_those_A": 3.85, "Voronoi_volume_A3": 20.2}, "nearest_atom_to_that_site_now_A": 1.28, "host_atoms_well_off_their_sites": 1, "levels": {"r²SCAN": {"highest_filled": {"eV": 0.04, "share_near_the_defect": 0.17}, "lowest_empty": {"eV": 0.28, "share_near_the_defect": 0.28}, "cell_moment_muB": 2.0}}, "over_the_lowest_form_eV": {"r²SCAN": 0.29}}], "formation_energy_eV": {"r²SCAN": 4.06, "HSE06": 4.25, "DD-PBE0": 3.92, "PBEsol": 3.53}, "main_hops": [{"hop": 1, "between_forms": ["A", "B"], "atoms_that_move_A": [["Si", 1.05]], "Si_at_the_top": {"neighbours_A": {"Si": [2.65, 2.65, 2.66, 2.77, 2.77, 2.79]}, "next_atom_beyond_those_A": 3.99, "Voronoi_volume_A3": 20.3, "Bader_charge_e": 0.09, "moment_muB": 0.07}, "levels": {"r²SCAN": {"highest_filled": {"eV": 0.04, "share_near_the_defect": 0.28}, "lowest_empty": {"eV": 0.28, "share_near_the_defect": 0.44}, "cell_moment_muB": 2.0}, "HSE06": {"highest_filled": {"eV": 0.07, "share_near_the_defect": 0.3}, "lowest_empty": {"eV": 0.54, "share_near_the_defect": 0.48}, "cell_moment_muB": 2.0}}, "top": "Its higher end, as no barrier was found between the two.", "top_over_its_two_ends_eV": {"r²SCAN": [0.29, 0.0]}, "top_over_the_lowest_form_eV": {"r²SCAN": 0.29}}], "lowest_route_in_any_direction": {"hops_in_a_repeat": 4, "repeat_A": 3.85, "highest_hop": 1, "migration_barrier_eV": {"r²SCAN": 0.29, "HSE06": 0.38, "DD-PBE0": 0.33, "PBEsol": 0.17}}}, {"defect": "the Si interstitial", "searched": {"PET-MAD": {"starts": 64, "forms": 2, "paths": 94}, "r²SCAN": {"forms": 2, "paths": 22, "further_tops_looked_at": 22}}, "forms": [{"form": "A", "Si_atom_farthest_off_a_site": {"neighbours_A": {"Si": [2.37, 2.37, 2.37, 2.37, 2.38, 2.38]}, "next_atom_beyond_those_A": 3.45, "Voronoi_volume_A3": 16.1, "from_the_nearest_Si_site_A": 2.25, "Bader_charge_e": -0.2}, "host_atoms_well_off_their_sites": 1, "levels": {"r²SCAN": {"highest_filled": {"eV": 0.15, "share_near_the_defect": 0.43}, "lowest_empty": {"eV": 0.96, "share_near_the_defect": 0.06}}, "HSE06": {"highest_filled": {"eV": 0.28, "share_near_the_defect": 0.45}, "lowest_empty": {"eV": 1.33, "share_near_the_defect": 0.05}}}, "over_the_lowest_form_eV": {"r²SCAN": 0.0}}, {"form": "B", "Si_atom_farthest_off_a_site": {"neighbours_A": {"Si": [2.32, 2.39, 2.48, 2.48, 2.88, 2.89, 2.89]}, "next_atom_beyond_those_A": 3.36, "Voronoi_volume_A3": 18.3, "from_the_nearest_Si_site_A": 1.39, "Bader_charge_e": -0.12}, "host_atoms_well_off_their_sites": 2, "levels": {"r²SCAN": {"highest_filled": {"eV": -0.02, "share_near_the_defect": 0.33}, "lowest_empty": {"eV": 0.75, "share_near_the_defect": 0.32}}, "HSE06": {"highest_filled": {"eV": 0.05, "share_near_the_defect": 0.39}, "lowest_empty": {"eV": 1.13, "share_near_the_defect": 0.31}}}, "over_the_lowest_form_eV": {"r²SCAN": 0.06}}], "formation_energy_eV": {"r²SCAN": 4.13, "HSE06": 4.18, "DD-PBE0": 3.82, "PBEsol": 3.26}, "main_hops": [{"hop": 1, "between_forms": ["A", "A"], "atoms_that_move_A": [["Si", 2.23], ["Si", 2.23]], "Si_at_the_top": {"neighbours_A": {"Si": [2.24, 2.31, 2.47, 2.55, 2.58, 2.82]}, "next_atom_beyond_those_A": 2.99, "Voronoi_volume_A3": 16.8}, "levels": {"r²SCAN": {"highest_filled": {"share_near_the_defect": 0.57}, "lowest_empty": {"eV": 0.82, "share_near_the_defect": 0.36}}, "HSE06": {"highest_filled": {"eV": 0.42, "share_near_the_defect": 0.59}, "lowest_empty": {"eV": 1.19, "share_near_the_defect": 0.34}}}, "top_over_its_two_ends_eV": {"r²SCAN": [0.28, 0.28]}, "top_over_the_lowest_form_eV": {"r²SCAN": 0.28}}], "lowest_route_in_any_direction": {"hops_in_a_repeat": 1, "repeat_A": 3.85, "highest_hop": 1, "migration_barrier_eV": {"r²SCAN": 0.28, "HSE06": 0.32, "DD-PBE0": 0.3}}}], "at_the_boundary": [{"defect": "the Si vacancy", "searched": {"PET-MAD": {"starts": 85, "forms": 74, "paths": 298}, "r²SCAN": {"forms": 22, "paths": 15, "further_tops_looked_at": 25}}, "forms": [{"form": "A", "emptiest_Si_site_before_it_was_emptied": {"height_A": 4.53, "neighbours_A": {"Si": [2.32, 2.32, 2.33, 2.34]}, "next_atom_beyond_those_A": 3.72, "Voronoi_volume_A3": 20.0}, "nearest_atom_to_that_site_now_A": 2.0, "levels": {"r²SCAN": {"highest_filled": {"eV": -0.32, "share_near_the_defect": 0.07}, "lowest_empty": {"eV": 0.71, "share_near_the_defect": 0.37}}, "HSE06": {"highest_filled": {"eV": -0.3, "share_near_the_defect": 0.09}, "lowest_empty": {"eV": 1.07, "share_near_the_defect": 0.37}}}, "over_the_lowest_form_eV": {"r²SCAN": 0.0}}, {"form": "B", "emptiest_Si_site_before_it_was_emptied": {"height_A": 2.75, "neighbours_A": {"Si": [2.32, 2.33, 2.35, 2.44]}, "next_atom_beyond_those_A": 3.43, "Voronoi_volume_A3": 20.2}, "nearest_atom_to_that_site_now_A": 1.87, "levels": {"r²SCAN": {"highest_filled": {"eV": -0.14, "share_near_the_defect": 0.41}, "lowest_empty": {"eV": 0.7, "share_near_the_defect": 0.43}}, "HSE06": {"highest_filled": {"eV": -0.06, "share_near_the_defect": 0.43}, "lowest_empty": {"eV": 1.02, "share_near_the_defect": 0.45}}}, "over_the_lowest_form_eV": {"r²SCAN": 0.02}}, {"form": "C", "emptiest_Si_site_before_it_was_emptied": {"height_A": 4.54, "neighbours_A": {"Si": [2.32, 2.33, 2.33, 2.35]}, "next_atom_beyond_those_A": 3.72, "Voronoi_volume_A3": 20.0}, "nearest_atom_to_that_site_now_A": 1.99, "levels": {"r²SCAN": {"highest_filled": {"eV": -0.31, "share_near_the_defect": 0.06}, "lowest_empty": {"eV": 0.74, "share_near_the_defect": 0.36}}}, "over_the_lowest_form_eV": {"r²SCAN": 0.06}}, {"form": "D", "emptiest_Si_site_before_it_was_emptied": {"height_A": 2.75, "neighbours_A": {"Si": [2.32, 2.34, 2.36, 2.44]}, "next_atom_beyond_those_A": 3.45, "Voronoi_volume_A3": 20.4}, "nearest_atom_to_that_site_now_A": 1.85, "levels": {"r²SCAN": {"highest_filled": {"eV": -0.08, "share_near_the_defect": 0.42}, "lowest_empty": {"eV": 0.66, "share_near_the_defect": 0.42}}}, "over_the_lowest_form_eV": {"r²SCAN": 0.1}}, {"form": "E", "emptiest_Si_site_before_it_was_emptied": {"height_A": 0.76, "neighbours_A": {"Si": [2.33, 2.35, 2.35, 2.37]}, "next_atom_beyond_those_A": 3.75, "Voronoi_volume_A3": 20.9}, "nearest_atom_to_that_site_now_A": 2.06, "levels": {"r²SCAN": {"highest_filled": {"eV": -0.31, "share_near_the_defect": 0.09}, "lowest_empty": {"eV": 0.45, "share_near_the_defect": 0.42}}}, "over_the_lowest_form_eV": {"r²SCAN": 0.36}}, {"form": "F", "emptiest_Si_site_before_it_was_emptied": {"height_A": 0.75, "neighbours_A": {"Si": [2.34, 2.35, 2.36, 2.37]}, "next_atom_beyond_those_A": 3.75, "Voronoi_volume_A3": 21.6}, "nearest_atom_to_that_site_now_A": 2.08, "levels": {"r²SCAN": {"highest_filled": {"eV": -0.31, "share_near_the_defect": 0.1}, "lowest_empty": {"eV": 0.46, "share_near_the_defect": 0.42}}}, "over_the_lowest_form_eV": {"r²SCAN": 0.38}}, {"form": "G", "emptiest_Si_site_before_it_was_emptied": {"height_A": 3.69, "neighbours_A": {"Si": [2.32, 2.34, 2.35, 2.37]}, "next_atom_beyond_those_A": 3.74, "Voronoi_volume_A3": 20.9}, "nearest_atom_to_that_site_now_A": 1.97, "levels": {"r²SCAN": {"highest_filled": {"eV": -0.29, "share_near_the_defect": 0.07}, "lowest_empty": {"eV": 0.75, "share_near_the_defect": 0.36}}}, "over_the_lowest_form_eV": {"r²SCAN": 0.46}}, {"form": "H", "emptiest_Si_site_before_it_was_emptied": {"height_A": 0.56, "neighbours_A": {"Si": [2.33, 2.34, 2.35, 2.38]}, "next_atom_beyond_those_A": 3.51, "Voronoi_volume_A3": 20.4}, "nearest_atom_to_that_site_now_A": 1.99, "levels": {"r²SCAN": {"highest_filled": {"eV": -0.32, "share_near_the_defect": 0.04}, "lowest_empty": {"eV": 0.66, "share_near_the_defect": 0.36}}}, "over_the_lowest_form_eV": {"r²SCAN": 0.57}}, {"form": "I", "emptiest_Si_site_before_it_was_emptied": {"height_A": 1.87, "neighbours_A": {"Si": [2.32, 2.33, 2.34, 2.36]}, "next_atom_beyond_those_A": 3.46, "Voronoi_volume_A3": 19.7}, "nearest_atom_to_that_site_now_A": 1.93, "levels": {"r²SCAN": {"highest_filled": {"eV": -0.28, "share_near_the_defect": 0.11}, "lowest_empty": {"eV": 0.65, "share_near_the_defect": 0.37}}}, "over_the_lowest_form_eV": {"r²SCAN": 0.58}}, {"form": "J", "emptiest_Si_site_before_it_was_emptied": {"height_A": 1.88, "neighbours_A": {"Si": [2.33, 2.34, 2.34, 2.36]}, "next_atom_beyond_those_A": 3.48, "Voronoi_volume_A3": 19.8}, "nearest_atom_to_that_site_now_A": 1.93, "levels": {"r²SCAN": {"highest_filled": {"eV": -0.3, "share_near_the_defect": 0.12}, "lowest_empty": {"eV": 0.71, "share_near_the_defect": 0.35}}}, "over_the_lowest_form_eV": {"r²SCAN": 0.62}}, {"form": "K", "emptiest_Si_site_before_it_was_emptied": {"height_A": 0.57, "neighbours_A": {"Si": [2.34, 2.34, 2.35, 2.4]}, "next_atom_beyond_those_A": 3.52, "Voronoi_volume_A3": 20.9}, "nearest_atom_to_that_site_now_A": 1.98, "levels": {"r²SCAN": {"highest_filled": {"eV": -0.29, "share_near_the_defect": 0.14}, "lowest_empty": {"eV": 0.61, "share_near_the_defect": 0.39}}}, "over_the_lowest_form_eV": {"r²SCAN": 0.72}}, {"form": "L", "emptiest_Si_site_before_it_was_emptied": {"height_A": 2.43, "neighbours_A": {"Si": [2.37, 2.39, 2.43, 2.47]}, "next_atom_beyond_those_A": 3.6, "Voronoi_volume_A3": 22.8}, "nearest_atom_to_that_site_now_A": 2.05, "levels": {"r²SCAN": {"highest_filled": {"eV": -0.26, "share_near_the_defect": 0.35}, "lowest_empty": {"eV": 0.59, "share_near_the_defect": 0.42}}}, "over_the_lowest_form_eV": {"r²SCAN": 0.81}}, {"form": "M", "emptiest_Si_site_before_it_was_emptied": {"height_A": 1.87, "neighbours_A": {"Si": [2.32, 2.33, 2.34, 2.36]}, "next_atom_beyond_those_A": 3.46, "Voronoi_volume_A3": 19.7}, "nearest_atom_to_that_site_now_A": 1.97, "levels": {"r²SCAN": {"highest_filled": {"eV": -0.25, "share_near_the_defect": 0.2}, "lowest_empty": {"eV": 0.65, "share_near_the_defect": 0.36}}}, "over_the_lowest_form_eV": {"r²SCAN": 0.83}}, {"form": "N", "emptiest_Si_site_before_it_was_emptied": {"height_A": 1.34, "neighbours_A": {"Si": [2.32, 2.36, 2.36, 2.37]}, "next_atom_beyond_those_A": 3.73, "Voronoi_volume_A3": 20.5}, "nearest_atom_to_that_site_now_A": 1.79, "levels": {"r²SCAN": {"highest_filled": {"eV": -0.21, "share_near_the_defect": 0.28}, "lowest_empty": {"eV": 0.5, "share_near_the_defect": 0.4}}}, "over_the_lowest_form_eV": {"r²SCAN": 1.01}}, {"form": "O", "emptiest_Si_site_before_it_was_emptied": {"height_A": 3.14, "neighbours_A": {"Si": [2.34, 2.37, 2.37, 2.37]}, "next_atom_beyond_those_A": 3.7, "Voronoi_volume_A3": 21.1}, "nearest_atom_to_that_site_now_A": 2.03, "levels": {"r²SCAN": {"highest_filled": {"eV": -0.27, "share_near_the_defect": 0.14}, "lowest_empty": {"eV": 0.47, "share_near_the_defect": 0.41}}}, "over_the_lowest_form_eV": {"r²SCAN": 1.01}}, {"form": "P", "emptiest_Si_site_before_it_was_emptied": {"height_A": 1.21, "neighbours_A": {"Si": [2.36, 2.36, 2.37, 2.37]}, "next_atom_beyond_those_A": 3.53, "Voronoi_volume_A3": 20.4}, "nearest_atom_to_that_site_now_A": 1.99, "levels": {"r²SCAN": {"highest_filled": {"eV": -0.24, "share_near_the_defect": 0.2}, "lowest_empty": {"eV": 0.49, "share_near_the_defect": 0.44}}}, "over_the_lowest_form_eV": {"r²SCAN": 1.23}}, {"form": "Q", "emptiest_Si_site_before_it_was_emptied": {"height_A": 1.21, "neighbours_A": {"Si": [2.36, 2.36, 2.37, 2.37]}, "next_atom_beyond_those_A": 3.53, "Voronoi_volume_A3": 20.4}, "nearest_atom_to_that_site_now_A": 1.99, "levels": {"r²SCAN": {"highest_filled": {"eV": -0.24, "share_near_the_defect": 0.2}, "lowest_empty": {"eV": 0.49, "share_near_the_defect": 0.44}}}, "over_the_lowest_form_eV": {"r²SCAN": 1.23}}, {"form": "R", "emptiest_Si_site_before_it_was_emptied": {"height_A": 4.25, "neighbours_A": {"Si": [2.35, 2.36, 2.38, 2.39]}, "next_atom_beyond_those_A": 3.74, "Voronoi_volume_A3": 21.3}, "nearest_atom_to_that_site_now_A": 2.1, "levels": {"r²SCAN": {"highest_filled": {"eV": -0.24, "share_near_the_defect": 0.22}, "lowest_empty": {"eV": 0.39, "share_near_the_defect": 0.41}}}, "over_the_lowest_form_eV": {"r²SCAN": 1.33}}], "formation_energy_eV": {"r²SCAN": 2.79, "HSE06": 2.86, "DD-PBE0": 2.66, "PBEsol": 2.39}, "main_hops": [{"hop": 1, "between_forms": ["M", "I"], "atoms_that_move_A": [["Si", 0.59]], "Si_at_the_top": {"height_A": 0.84, "neighbours_A": {"Si": [2.34, 2.37, 2.47]}, "next_atom_beyond_those_A": 3.04, "Voronoi_volume_A3": 23.2, "moment_muB": 0.02}, "levels": {"r²SCAN": {"highest_filled": {"eV": 0.15, "share_near_the_defect": 0.45}, "lowest_empty": {"eV": 0.73, "share_near_the_defect": 0.4}, "cell_moment_muB": 1.0}}, "top_over_its_two_ends_eV": {"r²SCAN": [0.06]}, "top_over_the_lowest_form_eV": {"r²SCAN": 0.89}}, {"hop": 2, "between_forms": ["G", "M"], "atoms_that_move_A": [["Si", 1.62]], "Si_at_the_top": {"height_A": 2.78, "neighbours_A": {"Si": [2.58, 2.65, 2.66, 2.8, 2.8, 2.82]}, "next_atom_beyond_those_A": 3.93, "Voronoi_volume_A3": 20.9, "moment_muB": -0.0}, "levels": {"r²SCAN": {"highest_filled": {"eV": -0.06, "share_near_the_defect": 0.4}, "lowest_empty": {"eV": 0.19, "share_near_the_defect": 0.46}}}, "top_over_its_two_ends_eV": {"r²SCAN": [0.66, 0.3]}, "top_over_the_lowest_form_eV": {"r²SCAN": 1.13}}, {"hop": 3, "between_forms": ["K", "J"], "atoms_that_move_A": [["Si", 1.77]], "Si_at_the_top": {"height_A": 1.2, "neighbours_A": {"Si": [2.6, 2.64, 2.71, 2.73, 2.73, 2.76]}, "next_atom_beyond_those_A": 3.45, "Voronoi_volume_A3": 20.1}, "levels": {"r²SCAN": {"highest_filled": {"eV": -0.07, "share_near_the_defect": 0.42}, "lowest_empty": {"eV": 0.23, "share_near_the_defect": 0.45}}}, "top_over_its_two_ends_eV": {"r²SCAN": [0.45, 0.55]}, "top_over_the_lowest_form_eV": {"r²SCAN": 1.17}}, {"hop": 4, "between_forms": ["K", "G"], "atoms_that_move_A": [["Si", 2.12], ["Si", 1.74]], "Si_at_the_top": {"height_A": 1.18, "neighbours_A": {"Si": [2.64, 2.68, 2.7, 2.7, 2.73, 2.76]}, "next_atom_beyond_those_A": 3.51, "Voronoi_volume_A3": 20.3}, "levels": {"r²SCAN": {"highest_filled": {"eV": -0.05, "share_near_the_defect": 0.46}, "lowest_empty": {"eV": 0.22, "share_near_the_defect": 0.46}}, "HSE06": {"highest_filled": {"eV": 0.03, "share_near_the_defect": 0.49}, "lowest_empty": {"eV": 0.48, "share_near_the_defect": 0.49}}}, "top_over_its_two_ends_eV": {"r²SCAN": [0.54, 0.8]}, "top_over_the_lowest_form_eV": {"r²SCAN": 1.27}}, {"hop": 5, "between_forms": ["N", "P"], "atoms_that_move_A": [["Si", 2.18]], "Si_at_the_top": {"height_A": 1.28, "neighbours_A": {"Si": [2.53, 2.57, 2.67, 2.78, 2.86, 2.93]}, "next_atom_beyond_those_A": 3.51, "Voronoi_volume_A3": 20.2, "moment_muB": -0.0}, "levels": {"r²SCAN": {"highest_filled": {"eV": -0.08, "share_near_the_defect": 0.41}, "lowest_empty": {"eV": 0.18, "share_near_the_defect": 0.47}}}, "top_over_its_two_ends_eV": {"r²SCAN": [0.7, 0.47]}, "top_over_the_lowest_form_eV": {"r²SCAN": 1.71}}, {"hop": 6, "between_forms": ["L", "R"], "atoms_that_move_A": [["Si", 2.03]], "Si_at_the_top": {"height_A": 3.59, "neighbours_A": {"Si": [2.4, 2.64, 2.67, 2.7]}, "next_atom_beyond_those_A": 3.13, "Voronoi_volume_A3": 24.4, "moment_muB": -0.01}, "levels": {"r²SCAN": {"highest_filled": {"eV": -0.24}, "lowest_empty": {"eV": 0.26, "share_near_the_defect": 0.48}}}, "top_over_its_two_ends_eV": {"r²SCAN": [0.92, 0.4]}, "top_over_the_lowest_form_eV": {"r²SCAN": 1.73}}, {"hop": 7, "between_forms": ["L", "O"], "atoms_that_move_A": [["Si", 1.86]], "Si_at_the_top": {"height_A": 2.91, "neighbours_A": {"Si": [2.49, 2.67, 2.68, 2.94, 2.98, 3.11]}, "next_atom_beyond_those_A": 3.61, "Voronoi_volume_A3": 23.4, "moment_muB": 0.03}, "levels": {"r²SCAN": {"highest_filled": {"eV": -0.16, "share_near_the_defect": 0.37}, "lowest_empty": {"eV": 0.07, "share_near_the_defect": 0.48}, "cell_moment_muB": 2.0}, "HSE06": {"highest_filled": {"eV": -0.1, "share_near_the_defect": 0.42}, "lowest_empty": {"eV": 0.37, "share_near_the_defect": 0.51}, "cell_moment_muB": 2.0}}, "top_over_its_two_ends_eV": {"r²SCAN": [0.95, 0.76]}, "top_over_the_lowest_form_eV": {"r²SCAN": 1.77}}, {"hop": 8, "between_forms": ["O", "Q"], "atoms_that_move_A": [["Si", 1.93]], "Si_at_the_top": {"height_A": 2.18, "neighbours_A": {"Si": [2.63, 2.71, 2.71, 2.74, 2.76, 2.87]}, "next_atom_beyond_those_A": 3.74, "Voronoi_volume_A3": 21.9, "moment_muB": 0.0}, "levels": {"r²SCAN": {"highest_filled": {"eV": 0.02, "share_near_the_defect": 0.46}, "lowest_empty": {"eV": 0.21, "share_near_the_defect": 0.49}}, "HSE06": {"highest_filled": {"eV": 0.11, "share_near_the_defect": 0.48}, "lowest_empty": {"eV": 0.52, "share_near_the_defect": 0.52}}}, "top_over_its_two_ends_eV": {"r²SCAN": [0.79, 0.57]}, "top_over_the_lowest_form_eV": {"r²SCAN": 1.8}}], "lowest_route_along_[1-10]": {"hops_in_a_repeat": 6, "repeat_A": {"[1-10]": 7.7, "[22-1]": 0.0}, "highest_hop": 4, "migration_barrier_eV": {"r²SCAN": 1.27, "HSE06": 1.45, "DD-PBE0": 1.26, "PBEsol": 1.01}}, "lowest_route_along_[22-1]": {"hops_in_a_repeat": 11, "repeat_A": {"[1-10]": 3.85, "[22-1]": 16.33}, "highest_hop": 8, "migration_barrier_eV": {"r²SCAN": 1.8, "HSE06": 1.95, "DD-PBE0": 1.81, "PBEsol": 1.76}}}, {"defect": "the Si interstitial", "searched": {"PET-MAD": {"starts": 312, "forms": 106, "paths": 941}, "r²SCAN": {"forms": 22, "paths": 27, "further_tops_looked_at": 73}}, "forms": [{"form": "A", "Si_atom_farthest_off_a_site": {"height_A": 1.86, "neighbours_A": {"Si": [2.31, 2.4, 2.5, 2.52]}, "next_atom_beyond_those_A": 2.97, "Voronoi_volume_A3": 19.3, "from_the_nearest_Si_site_A": 1.37}, "host_atoms_well_off_their_sites": 2, "levels": {"r²SCAN": {"highest_filled": {"eV": -0.24, "share_near_the_defect": 0.42}, "lowest_empty": {"eV": 0.92, "share_near_the_defect": 0.35}}, "HSE06": {"highest_filled": {"eV": -0.19, "share_near_the_defect": 0.45}, "lowest_empty": {"eV": 1.3, "share_near_the_defect": 0.34}}}, "over_the_lowest_form_eV": {"r²SCAN": 0.0}}, {"form": "B", "Si_atom_farthest_off_a_site": {"height_A": 1.78, "neighbours_A": {"Si": [2.31, 2.37, 2.56, 2.64, 2.89]}, "next_atom_beyond_those_A": 3.02, "Voronoi_volume_A3": 19.2, "from_the_nearest_Si_site_A": 1.47}, "host_atoms_well_off_their_sites": 2, "levels": {"r²SCAN": {"highest_filled": {"eV": -0.26, "share_near_the_defect": 0.32}, "lowest_empty": {"eV": 0.92, "share_near_the_defect": 0.33}}, "HSE06": {"highest_filled": {"eV": -0.23, "share_near_the_defect": 0.37}, "lowest_empty": {"eV": 1.3, "share_near_the_defect": 0.32}}}, "over_the_lowest_form_eV": {"r²SCAN": 0.02}}, {"form": "C", "Si_atom_farthest_off_a_site": {"height_A": 2.55, "neighbours_A": {"Si": [2.33, 2.37, 2.4, 2.43]}, "next_atom_beyond_those_A": 3.43, "Voronoi_volume_A3": 22.6, "from_the_nearest_Si_site_A": 1.34}, "host_atoms_well_off_their_sites": 2, "levels": {"r²SCAN": {"highest_filled": {"eV": -0.05, "share_near_the_defect": 0.36}, "lowest_empty": {"eV": 0.94, "share_near_the_defect": 0.25}}}, "over_the_lowest_form_eV": {"r²SCAN": 0.15}}, {"form": "D", "Si_atom_farthest_off_a_site": {"height_A": 1.94, "neighbours_A": {"Si": [2.3, 2.3]}, "next_atom_beyond_those_A": 2.88, "Voronoi_volume_A3": 25.2, "from_the_nearest_Si_site_A": 1.76}, "host_atoms_well_off_their_sites": 1, "levels": {"r²SCAN": {"highest_filled": {"eV": -0.19, "share_near_the_defect": 0.39}, "lowest_empty": {"eV": 0.77, "share_near_the_defect": 0.44}}}, "over_the_lowest_form_eV": {"r²SCAN": 0.19}}, {"form": "E", "Si_atom_farthest_off_a_site": {"height_A": 2.66, "neighbours_A": {"Si": [2.47, 2.49, 2.51, 2.79, 2.81]}, "next_atom_beyond_those_A": 3.22, "Voronoi_volume_A3": 22.1, "from_the_nearest_Si_site_A": 2.47}, "host_atoms_well_off_their_sites": 1, "levels": {"r²SCAN": {"highest_filled": {"eV": 0.16, "share_near_the_defect": 0.47}, "lowest_empty": {"eV": 0.94, "share_near_the_defect": 0.23}}}, "over_the_lowest_form_eV": {"r²SCAN": 0.19}}, {"form": "F", "Si_atom_farthest_off_a_site": {"height_A": 2.3, "neighbours_A": {"Si": [2.22, 2.34, 2.63]}, "next_atom_beyond_those_A": 3.05, "Voronoi_volume_A3": 24.5, "from_the_nearest_Si_site_A": 1.74}, "host_atoms_well_off_their_sites": 1, "levels": {"r²SCAN": {"highest_filled": {"eV": -0.18, "share_near_the_defect": 0.41}, "lowest_empty": {"eV": 0.79, "share_near_the_defect": 0.36}}}, "over_the_lowest_form_eV": {"r²SCAN": 0.24}}, {"form": "G", "Si_atom_farthest_off_a_site": {"height_A": 1.72, "neighbours_A": {"Si": [2.46, 2.46, 2.59, 2.83, 2.84]}, "next_atom_beyond_those_A": 3.34, "Voronoi_volume_A3": 23.7, "from_the_nearest_Si_site_A": 2.43}, "host_atoms_well_off_their_sites": 1, "levels": {"r²SCAN": {"highest_filled": {"eV": 0.16, "share_near_the_defect": 0.5}, "lowest_empty": {"eV": 0.94, "share_near_the_defect": 0.32}}}, "over_the_lowest_form_eV": {"r²SCAN": 0.25}}, {"form": "H", "Si_atom_farthest_off_a_site": {"height_A": 3.41, "neighbours_A": {"Si": [2.24, 2.34, 2.68]}, "next_atom_beyond_those_A": 3.19, "Voronoi_volume_A3": 24.2, "from_the_nearest_Si_site_A": 1.82}, "host_atoms_well_off_their_sites": 1, "levels": {"r²SCAN": {"highest_filled": {"eV": -0.16, "share_near_the_defect": 0.44}, "lowest_empty": {"eV": 0.79, "share_near_the_defect": 0.35}}}, "over_the_lowest_form_eV": {"r²SCAN": 0.27}}, {"form": "I", "Si_atom_farthest_off_a_site": {"height_A": 1.68, "neighbours_A": {"Si": [2.27, 2.34, 2.63]}, "next_atom_beyond_those_A": 3.07, "Voronoi_volume_A3": 24.3, "from_the_nearest_Si_site_A": 1.96}, "host_atoms_well_off_their_sites": 1, "levels": {"r²SCAN": {"highest_filled": {"eV": 0.04, "share_near_the_defect": 0.44}, "lowest_empty": {"eV": 0.83, "share_near_the_defect": 0.37}}}, "over_the_lowest_form_eV": {"r²SCAN": 0.32}}, {"form": "J", "Si_atom_farthest_off_a_site": {"height_A": 2.4, "neighbours_A": {"Si": [2.31, 2.39, 2.56, 2.57, 2.59]}, "next_atom_beyond_those_A": 2.97, "Voronoi_volume_A3": 18.6, "from_the_nearest_Si_site_A": 1.32}, "host_atoms_well_off_their_sites": 2, "levels": {"r²SCAN": {"highest_filled": {"eV": 0.1, "share_near_the_defect": 0.5}, "lowest_empty": {"eV": 1.02, "share_near_the_defect": 0.1}}}, "over_the_lowest_form_eV": {"r²SCAN": 0.37}}, {"form": "K", "Si_atom_farthest_off_a_site": {"height_A": 1.86, "neighbours_A": {"Si": [2.32, 2.42, 2.47, 2.52]}, "next_atom_beyond_those_A": 2.96, "Voronoi_volume_A3": 21.3, "from_the_nearest_Si_site_A": 1.86}, "host_atoms_well_off_their_sites": 2, "levels": {"r²SCAN": {"highest_filled": {"eV": -0.02, "share_near_the_defect": 0.54}, "lowest_empty": {"eV": 1.04, "share_near_the_defect": 0.01}}}, "over_the_lowest_form_eV": {"r²SCAN": 0.4}}, {"form": "L", "Si_atom_farthest_off_a_site": {"height_A": 1.17, "neighbours_A": {"Si": [2.32, 2.41, 2.47, 2.61, 2.87]}, "next_atom_beyond_those_A": 3.22, "Voronoi_volume_A3": 20.2, "from_the_nearest_Si_site_A": 1.93}, "host_atoms_well_off_their_sites": 2, "levels": {"r²SCAN": {"highest_filled": {"eV": 0.11, "share_near_the_defect": 0.52}, "lowest_empty": {"eV": 1.04, "share_near_the_defect": 0.02}}}, "over_the_lowest_form_eV": {"r²SCAN": 0.42}}, {"form": "M", "Si_atom_farthest_off_a_site": {"height_A": 1.25, "neighbours_A": {"Si": [2.3, 2.43, 2.46, 2.56, 2.88]}, "next_atom_beyond_those_A": 3.26, "Voronoi_volume_A3": 20.2, "from_the_nearest_Si_site_A": 1.56}, "host_atoms_well_off_their_sites": 2, "levels": {"r²SCAN": {"highest_filled": {"eV": -0.13, "share_near_the_defect": 0.4}, "lowest_empty": {"eV": 0.95, "share_near_the_defect": 0.31}}}, "over_the_lowest_form_eV": {"r²SCAN": 0.52}}, {"form": "N", "Si_atom_farthest_off_a_site": {"height_A": 2.49, "neighbours_A": {"Si": [2.54, 2.55, 2.56, 2.56, 2.57, 2.75, 2.79]}, "next_atom_beyond_those_A": 3.67, "Voronoi_volume_A3": 21.2, "from_the_nearest_Si_site_A": 2.45}, "host_atoms_well_off_their_sites": 1, "levels": {"r²SCAN": {"highest_filled": {"eV": 0.31, "share_near_the_defect": 0.48}, "lowest_empty": {"eV": 0.94, "share_near_the_defect": 0.25}}}, "over_the_lowest_form_eV": {"r²SCAN": 0.55}}, {"form": "O", "Si_atom_farthest_off_a_site": {"height_A": 1.53, "neighbours_A": {"Si": [2.49, 2.49, 2.59, 2.65, 2.65, 2.67, 2.69]}, "next_atom_beyond_those_A": 3.68, "Voronoi_volume_A3": 20.7, "from_the_nearest_Si_site_A": 2.5}, "host_atoms_well_off_their_sites": 1, "levels": {"r²SCAN": {"highest_filled": {"eV": 0.39, "share_near_the_defect": 0.47}, "lowest_empty": {"eV": 1.02, "share_near_the_defect": 0.07}}}, "over_the_lowest_form_eV": {"r²SCAN": 0.59}}], "formation_energy_eV": {"r²SCAN": 2.36, "HSE06": 2.41, "DD-PBE0": 2.21, "PBEsol": 1.85}, "main_hops": [{"hop": 1, "between_forms": ["A", "E"], "atoms_that_move_A": [["Si", 1.55], ["Si", 1.32]], "Si_at_the_top": {"height_A": 2.39, "neighbours_A": {"Si": [2.48, 2.54, 2.56, 2.72]}, "next_atom_beyond_those_A": 3.13, "Voronoi_volume_A3": 22.7}, "levels": {"r²SCAN": {"highest_filled": {"eV": 0.28, "share_near_the_defect": 0.51}, "lowest_empty": {"eV": 0.86, "share_near_the_defect": 0.43}}, "HSE06": {"highest_filled": {"eV": 0.41, "share_near_the_defect": 0.53}, "lowest_empty": {"eV": 1.25, "share_near_the_defect": 0.42}}}, "top_over_its_two_ends_eV": {"r²SCAN": [0.39, 0.19]}, "top_over_the_lowest_form_eV": {"r²SCAN": 0.39}}, {"hop": 2, "between_forms": ["A", "E"], "atoms_that_move_A": [["Si", 2.34], ["Si", 1.84], ["Si", 1.22]], "Si_at_the_top": {"height_A": 2.87, "neighbours_A": {"Si": [2.44, 2.47, 2.52, 2.63]}, "next_atom_beyond_those_A": 3.19, "Voronoi_volume_A3": 22.6}, "levels": {"r²SCAN": {"highest_filled": {"eV": 0.16, "share_near_the_defect": 0.59}, "lowest_empty": {"eV": 0.96, "share_near_the_defect": 0.36}}, "HSE06": {"highest_filled": {"eV": 0.26, "share_near_the_defect": 0.61}, "lowest_empty": {"eV": 1.34, "share_near_the_defect": 0.29}}}, "top_over_its_two_ends_eV": {"r²SCAN": [0.41, 0.21]}, "top_over_the_lowest_form_eV": {"r²SCAN": 0.41}}, {"hop": 3, "between_forms": ["N", "J"], "atoms_that_move_A": [["Si", 1.93], ["Si", 1.24]], "Si_at_the_top": {"height_A": 2.64, "neighbours_A": {"Si": [2.4, 2.47, 2.47]}, "next_atom_beyond_those_A": 3.07, "Voronoi_volume_A3": 23.1, "moment_muB": 0.53}, "levels": {"r²SCAN": {"highest_filled": {"eV": 0.56, "share_near_the_defect": 0.53}, "lowest_empty": {"eV": 0.84, "share_near_the_defect": 0.45}, "cell_moment_muB": 2.0}}, "top_over_its_two_ends_eV": {"r²SCAN": [0.2, 0.38]}, "top_over_the_lowest_form_eV": {"r²SCAN": 0.75}}, {"hop": 4, "between_forms": ["N", "K"], "atoms_that_move_A": [["Si", 2.09], ["Si", 1.8]], "Si_at_the_top": {"height_A": 2.72, "neighbours_A": {"Si": [2.38, 2.39, 2.53]}, "next_atom_beyond_those_A": 2.93, "Voronoi_volume_A3": 22.4}, "levels": {"r²SCAN": {"highest_filled": {"eV": 0.07, "share_near_the_defect": 0.61}, "lowest_empty": {"eV": 0.9, "share_near_the_defect": 0.42}}}, "top_over_its_two_ends_eV": {"r²SCAN": [0.28, 0.43]}, "top_over_the_lowest_form_eV": {"r²SCAN": 0.84}}, {"hop": 5, "between_forms": ["L", "O"], "atoms_that_move_A": [["Si", 2.26], ["Si", 1.99]], "Si_at_the_top": {"height_A": 1.43, "neighbours_A": {"Si": [2.36, 2.4, 2.46]}, "next_atom_beyond_those_A": 2.96, "Voronoi_volume_A3": 21.7}, "levels": {"r²SCAN": {"highest_filled": {"eV": 0.15, "share_near_the_defect": 0.6}, "lowest_empty": {"eV": 0.97, "share_near_the_defect": 0.36}}, "HSE06": {"highest_filled": {"eV": 0.24, "share_near_the_defect": 0.61}, "lowest_empty": {"eV": 1.35, "share_near_the_defect": 0.33}}}, "top_over_its_two_ends_eV": {"r²SCAN": [0.45, 0.28]}, "top_over_the_lowest_form_eV": {"r²SCAN": 0.87}}, {"hop": 6, "between_forms": ["A", "M"], "atoms_that_move_A": [["Si", 2.94], ["Si", 1.32], ["Si", 1.26]], "Si_at_the_top": {"height_A": 1.7, "neighbours_A": {"Si": [2.38, 2.39, 2.41, 2.51, 2.85]}, "next_atom_beyond_those_A": 3.32, "Voronoi_volume_A3": 21.5}, "levels": {"r²SCAN": {"highest_filled": {"eV": 0.11, "share_near_the_defect": 0.58}, "lowest_empty": {"eV": 1.04, "share_near_the_defect": 0.05}}, "HSE06": {"highest_filled": {"eV": 0.17, "share_near_the_defect": 0.59}, "lowest_empty": {"eV": 1.4, "share_near_the_defect": 0.05}}}, "top_over_its_two_ends_eV": {"r²SCAN": [0.87, 0.35]}, "top_over_the_lowest_form_eV": {"r²SCAN": 0.87}}], "lowest_route_along_[1-10]": {"hops_in_a_repeat": 2, "repeat_A": {"[1-10]": 7.7, "[22-1]": 0.0}, "highest_hop": 2, "migration_barrier_eV": {"r²SCAN": 0.41, "HSE06": 0.42, "DD-PBE0": 0.37, "PBEsol": 0.27}}, "lowest_route_along_[22-1]": {"hops_in_a_repeat": 12, "repeat_A": {"[1-10]": 3.85, "[22-1]": 16.33}, "highest_hop": 6, "migration_barrier_eV": {"r²SCAN": 0.87, "HSE06": 0.89, "DD-PBE0": 0.85, "PBEsol": 0.87}}}], "result": {"in the perfect crystal": {"carried_in_r²SCAN_by": "the Si vacancy", "activation_energy_eV": {"r²SCAN": 4.35, "HSE06": 4.5, "DD-PBE0": 4.12, "PBEsol": 3.58}}, "along [1-10]": {"carried_in_r²SCAN_by": "the Si interstitial", "activation_energy_eV": {"r²SCAN": 2.77, "HSE06": 2.83, "DD-PBE0": 2.57, "PBEsol": 2.12}}, "along [22-1]": {"carried_in_r²SCAN_by": "the Si interstitial", "activation_energy_eV": {"r²SCAN": 3.24, "HSE06": 3.3, "DD-PBE0": 3.06, "PBEsol": 2.72}}, "easiest_direction_less_the_perfect_crystal_eV": {"r²SCAN": -1.58, "HSE06": -1.67, "DD-PBE0": -1.54}, "log10_rates": {"about": "The common logarithm of (kT/h) exp(−E/kT), per second, with that activation energy as E. The prefactor is assumed, and entropies and correlation are left out, so it may be off by a few powers of ten.", "at_400_C": {"easiest direction": {"r²SCAN": -7.6, "HSE06": -8.0, "DD-PBE0": -6.1, "PBEsol": -2.7, "spread": 5.3}, "perfect crystal": {"r²SCAN": -19.4, "HSE06": -20.5, "DD-PBE0": -17.7, "PBEsol": -13.7, "spread": 6.8}}, "at_1000_C": {"easiest direction": {"r²SCAN": 2.5, "HSE06": 2.2, "DD-PBE0": 3.3, "PBEsol": 5.0, "spread": 2.8}, "perfect crystal": {"r²SCAN": -3.8, "HSE06": -4.4, "DD-PBE0": -2.9, "PBEsol": -0.7, "spread": 3.7}}}}, "structures": {"of": "the Si interstitial, at the boundary, relaxed in r²SCAN", "cell_A": [[15.3986, 0.0, 0.0], [-3.8497, 16.3327, 0.0], [0.0, 0.0, 31.509]], "boundary_at_z_A": 15.75, "symbols": "Si Si Si Si Si Si Si Si Si Si Si Si Si Si Si Si Si Si Si Si Si Si Si Si Si Si Si Si Si Si Si Si Si Si Si Si Si Si Si Si Si Si Si Si Si Si Si Si Si Si Si Si Si Si Si Si Si Si Si Si Si Si Si Si Si Si Si Si Si Si Si Si Si Si Si Si Si Si Si Si Si Si Si Si Si Si Si Si Si Si Si Si Si Si Si Si Si Si Si Si Si Si Si Si Si Si Si Si Si Si Si Si Si Si Si Si Si Si Si Si Si Si Si Si Si Si Si Si Si Si Si Si Si Si Si Si Si Si Si Si Si Si Si Si Si Si Si Si Si Si Si Si Si Si Si Si Si Si Si Si Si Si Si Si Si Si Si Si Si Si Si Si Si Si Si Si Si Si Si Si Si Si Si Si Si Si Si Si Si Si Si Si Si Si Si Si Si Si Si Si Si Si Si Si Si Si Si Si Si Si Si Si Si Si Si Si Si Si Si Si Si Si Si Si Si Si Si Si Si Si Si Si Si Si Si Si Si Si Si Si Si Si Si Si Si Si Si Si Si Si Si Si Si Si Si Si Si Si Si Si Si Si Si Si Si Si Si Si Si Si Si Si Si Si Si Si Si Si Si Si Si Si Si Si Si Si Si Si Si Si Si Si Si Si Si Si Si Si Si Si Si Si Si Si Si Si Si Si Si Si Si Si Si Si Si Si Si Si Si Si Si Si Si Si Si Si Si Si Si Si Si Si Si Si Si Si Si Si Si Si Si Si Si Si Si Si Si Si Si Si Si Si Si Si Si Si Si Si Si Si Si Si Si Si Si Si Si Si Si Si Si Si Si Si Si Si Si Si Si Si Si Si Si Si Si", "lowest_form_A": [[3.85, 13.32, 0.49], [5.77, 9.19, 0.57], [1.87, 0.39, 0.6], [7.72, 13.39, 0.62], [9.62, 9.08, 0.72], [7.7, 3.83, 0.72], [3.85, 3.81, 0.73], [5.84, 0.43, 0.75], [3.9, 7.77, 0.75], [7.65, 7.78, 0.76], [5.75, 12.93, 1.84], [9.66, 12.9, 1.84], [5.78, 5.6, 29.63], [1.91, 5.6, 29.64], [3.81, 11.79, 30.14], [5.81, 10.52, 30.17], [9.56, 10.42, 30.26], [7.72, 11.92, 30.29], [3.84, 5.83, 30.94], [7.69, 5.84, 30.95], [3.8, 15.6, 31.25], [7.76, 15.66, 31.42], [1.91, 2.66, 31.47], [5.79, 2.66, 31.49], [11.55, 13.32, 0.49], [13.47, 9.19, 0.57], [9.57, 0.39, 0.6], [15.42, 13.39, 0.62], [17.32, 9.08, 0.72], [15.4, 3.83, 0.72], [11.55, 3.81, 0.73], [13.54, 0.43, 0.75], [11.6, 7.77, 0.75], [15.35, 7.78, 0.76], [13.45, 12.93, 1.84], [17.36, 12.9, 1.84], [13.48, 5.6, 29.63], [9.61, 5.6, 29.64], [11.51, 11.79, 30.14], [13.51, 10.52, 30.17], [17.26, 10.42, 30.26], [15.42, 11.92, 30.29], [11.54, 5.83, 30.94], [15.39, 5.84, 30.95], [11.5, 15.6, 31.25], [15.46, 15.66, 31.42], [9.61, 2.66, 31.47], [13.49, 2.66, 31.49], [5.77, 10.66, 2.47], [9.64, 10.64, 2.53], [4.55, 6.74, 2.75], [6.99, 6.75, 2.75], [1.27, 0.2, 2.95], [7.66, 4.5, 2.98], [3.91, 4.48, 3.0], [6.49, 0.19, 3.02], [9.73, 14.33, 3.71], [5.71, 14.35, 3.71], [7.68, 10.3, 3.8], [3.88, 10.28, 3.82], [1.92, 3.99, 4.2], [5.81, 3.85, 4.26], [7.64, 8.09, 4.53], [3.92, 8.06, 4.54], [1.9, 1.66, 4.77], [5.86, 1.58, 4.86], [7.72, 13.99, 4.93], [3.87, 13.85, 5.08], [7.7, 11.73, 5.66], [1.92, 7.54, 5.66], [3.87, 11.63, 5.74], [5.79, 7.59, 5.85], [3.86, 1.18, 6.07], [1.91, 5.25, 6.21], [5.81, 5.25, 6.21], [7.75, 1.21, 6.21], [7.7, 15.3, 6.86], [3.87, 15.29, 6.94], [9.6, 11.22, 6.96], [5.81, 11.22, 6.99], [3.86, 4.79, 7.43], [7.71, 4.83, 7.54], [9.62, 8.94, 7.56], [5.79, 8.97, 7.7], [3.87, 2.52, 8.04], [7.74, 2.55, 8.14], [5.81, 14.82, 8.19], [9.6, 14.85, 8.21], [3.84, 8.49, 8.87], [7.73, 8.49, 8.89], [9.61, 12.58, 8.9], [5.81, 12.58, 8.92], [3.86, 6.16, 9.32], [1.98, 2.09, 9.4], [5.79, 2.09, 9.38], [7.71, 6.23, 9.48], [5.81, 16.18, 10.09], [3.86, 12.17, 10.19], [9.6, 16.19, 10.15], [7.71, 12.09, 10.25], [2.01, 5.74, 10.7], [5.73, 5.73, 10.68], [3.84, 9.89, 10.76], [7.72, 9.76, 10.84], [2.02, 3.47, 11.3], [5.84, 3.46, 11.29], [3.93, 15.79, 11.46], [7.67, 15.78, 11.49], [5.73, 9.3, 12.04], [9.68, 9.31, 12.06], [3.87, 13.54, 12.15], [7.7, 13.52, 12.16], [7.83, 3.1, 12.52], [5.1, 7.06, 12.53], [2.63, 7.07, 12.56], [3.94, 3.04, 12.62], [-0.55, 0.9, 13.21], [3.66, 0.81, 13.34], [9.62, 13.04, 13.42], [5.78, 13.04, 13.43], [5.77, 10.72, 13.87], [9.63, 10.73, 13.89], [7.74, 4.54, 14.39], [5.74, 5.81, 14.42], [1.98, 5.89, 14.51], [3.84, 4.4, 14.54], [7.7, 10.5, 15.19], [3.86, 10.48, 15.2], [7.78, 0.73, 15.5], [3.9, 0.66, 15.72], [9.63, 13.66, 15.74], [5.77, 13.67, 15.74], [7.7, 3.02, 16.25], [5.78, 7.14, 16.33], [9.65, 15.91, 16.42], [3.84, 2.93, 16.38], [3.86, 12.49, 16.48], [1.92, 7.24, 16.47], [7.69, 12.51, 16.49], [5.73, 15.91, 16.52], [7.65, 8.56, 16.52], [3.9, 8.54, 16.52], [5.8, 3.4, 17.6], [1.88, 3.42, 17.59], [5.78, 5.67, 18.24], [1.91, 5.69, 18.28], [7.0, 9.59, 18.51], [4.55, 9.57, 18.51], [10.28, 16.14, 18.74], [3.89, 11.82, 18.74], [7.64, 11.85, 18.76], [5.08, 16.14, 18.79], [1.82, 2.0, 19.46], [5.85, 1.98, 19.48], [3.86, 6.02, 19.56], [7.68, 6.05, 19.58], [9.64, 12.34, 19.96], [5.74, 12.48, 20.02], [3.9, 8.24, 20.29], [7.63, 8.27, 20.31], [9.67, 14.67, 20.54], [5.71, 14.74, 20.62], [3.83, 2.33, 20.7], [7.69, 2.48, 20.85], [3.84, 4.6, 21.42], [9.62, 8.8, 21.43], [7.68, 4.7, 21.5], [5.76, 8.73, 21.61], [7.7, 15.16, 21.83], [9.64, 11.08, 21.97], [5.74, 11.08, 21.97], [3.82, 15.11, 21.98], [3.83, 1.03, 22.66], [7.69, 1.04, 22.72], [1.94, 5.12, 22.73], [5.73, 5.1, 22.75], [7.69, 11.53, 23.18], [3.84, 11.5, 23.31], [1.93, 7.4, 23.33], [5.74, 7.34, 23.45], [7.68, 13.8, 23.8], [3.83, 13.78, 23.92], [5.74, 1.51, 23.95], [1.93, 1.47, 24.03], [7.7, 7.82, 24.62], [3.82, 7.85, 24.65], [1.94, 3.75, 24.67], [5.74, 3.75, 24.68], [7.67, 10.14, 25.06], [9.58, 14.24, 25.13], [5.78, 14.24, 25.16], [3.85, 10.12, 25.26], [5.74, 0.15, 25.86], [7.69, 4.16, 25.95], [1.92, 0.1, 25.99], [3.84, 4.24, 26.01], [9.53, 10.53, 26.4], [5.84, 10.63, 26.45], [7.7, 6.44, 26.52], [3.82, 6.57, 26.6], [9.56, 12.78, 26.97], [5.78, 12.91, 27.09], [7.63, 0.54, 27.22], [3.88, 0.55, 27.26], [5.81, 7.04, 27.79], [1.86, 7.03, 27.82], [7.68, 2.79, 27.9], [3.85, 2.81, 27.92], [3.74, 13.24, 28.27], [6.46, 9.27, 28.28], [8.92, 9.26, 28.3], [7.75, 13.29, 28.37], [10.84, 15.42, 28.99], [8.37, 15.47, 29.08], [1.91, 3.29, 29.17], [5.77, 3.29, 29.18], [13.47, 10.66, 2.47], [17.34, 10.64, 2.53], [12.26, 6.74, 2.75], [14.7, 6.75, 2.75], [8.96, 0.2, 2.95], [15.36, 4.5, 2.98], [11.61, 4.48, 3.0], [14.2, 0.19, 3.02], [17.42, 14.33, 3.72], [13.42, 14.35, 3.72], [15.38, 10.3, 3.8], [11.58, 10.28, 3.82], [9.62, 4.0, 4.19], [13.51, 3.85, 4.26], [15.34, 8.09, 4.54], [11.62, 8.06, 4.54], [9.59, 1.67, 4.75], [13.56, 1.58, 4.86], [15.42, 14.0, 4.96], [11.57, 13.86, 5.09], [15.41, 11.73, 5.66], [9.62, 7.54, 5.65], [11.57, 11.63, 5.74], [13.49, 7.6, 5.86], [11.55, 1.18, 6.05], [9.61, 5.26, 6.2], [13.51, 5.25, 6.21], [15.45, 1.21, 6.22], [15.41, 15.31, 6.92], [11.57, 15.29, 6.96], [17.31, 11.21, 6.98], [13.52, 11.22, 7.0], [11.56, 4.8, 7.41], [15.41, 4.82, 7.56], [17.32, 8.93, 7.58], [13.51, 8.98, 7.7], [11.56, 2.53, 8.02], [15.43, 2.55, 8.16], [13.5, 14.84, 8.24], [17.34, 14.86, 8.24], [11.54, 8.53, 8.85], [15.44, 8.46, 8.9], [17.32, 12.58, 8.91], [13.51, 12.58, 8.93], [11.56, 6.21, 9.28], [9.68, 2.1, 9.37], [13.46, 2.08, 9.37], [15.41, 6.2, 9.51], [13.5, 16.2, 10.17], [11.55, 12.18, 10.18], [17.36, 16.22, 10.19], [15.42, 12.08, 10.25], [9.71, 5.8, 10.64], [13.39, 5.74, 10.66], [11.54, 9.9, 10.76], [15.42, 9.75, 10.85], [9.72, 3.56, 11.22], [13.43, 3.46, 11.27], [11.53, 15.78, 11.44], [15.42, 15.73, 11.47], [13.42, 9.3, 12.03], [17.39, 9.3, 12.07], [11.54, 13.54, 12.15], [15.41, 13.49, 12.16], [15.42, 3.14, 12.55], [12.77, 7.07, 12.52], [10.32, 7.08, 12.54], [11.52, 3.04, 12.62], [8.43, 0.91, 13.24], [10.91, 0.86, 13.32], [17.35, 13.04, 13.42], [13.47, 13.05, 13.41], [13.47, 10.73, 13.87], [17.34, 10.72, 13.89], [15.4, 4.57, 14.41], [13.41, 5.84, 14.43], [9.68, 5.91, 14.51], [11.53, 4.42, 14.54], [15.4, 10.51, 15.18], [11.56, 10.5, 15.19], [15.37, 0.77, 15.54], [11.5, 0.67, 15.66], [17.35, 13.66, 15.73], [13.46, 13.68, 15.72], [15.37, 3.05, 16.25], [13.46, 7.16, 16.33], [17.45, 15.92, 16.42], [11.53, 2.94, 16.38], [11.56, 12.51, 16.48], [9.63, 7.25, 16.48], [15.39, 12.53, 16.48], [13.43, 15.93, 16.44], [15.35, 8.56, 16.51], [11.59, 8.57, 16.53], [13.48, 3.42, 17.61], [9.59, 3.44, 17.6], [13.46, 5.69, 18.24], [9.61, 5.7, 18.29], [14.69, 9.6, 18.51], [12.25, 9.59, 18.52], [18.02, 16.13, 18.75], [11.59, 11.84, 18.74], [15.34, 11.85, 18.76], [12.76, 16.15, 18.74], [9.53, 2.01, 19.48], [13.53, 1.99, 19.49], [11.55, 6.04, 19.57], [15.37, 6.05, 19.58], [17.34, 12.34, 19.96], [13.44, 12.48, 20.02], [11.6, 8.26, 20.3], [15.33, 8.27, 20.3], [17.37, 14.66, 20.54], [13.4, 14.76, 20.59], [11.53, 2.34, 20.72], [15.39, 2.47, 20.85], [11.54, 4.61, 21.42], [17.32, 8.79, 21.42], [15.38, 4.7, 21.5], [13.46, 8.74, 21.61], [15.4, 15.16, 21.82], [17.34, 11.07, 21.96], [13.44, 11.08, 21.96], [11.52, 15.12, 21.97], [11.52, 1.03, 22.66], [15.39, 1.04, 22.72], [9.64, 5.12, 22.74], [13.43, 5.11, 22.75], [15.39, 11.53, 23.18], [11.54, 11.51, 23.31], [9.63, 7.4, 23.34], [13.44, 7.35, 23.45], [15.38, 13.8, 23.79], [11.54, 13.78, 23.91], [13.44, 1.51, 23.95], [9.63, 1.47, 24.03], [15.4, 7.82, 24.62], [11.52, 7.85, 24.66], [9.64, 3.75, 24.68], [13.44, 3.76, 24.68], [15.37, 10.14, 25.06], [17.27, 14.24, 25.13], [13.49, 14.24, 25.15], [11.55, 10.12, 25.26], [13.44, 0.15, 25.86], [15.39, 4.16, 25.95], [9.62, 0.1, 25.99], [11.54, 4.24, 26.01], [17.23, 10.53, 26.4], [13.54, 10.63, 26.45], [15.4, 6.44, 26.52], [11.52, 6.57, 26.6], [17.25, 12.78, 26.97], [13.48, 12.91, 27.09], [15.33, 0.54, 27.22], [11.58, 0.55, 27.26], [13.51, 7.04, 27.79], [9.56, 7.03, 27.82], [15.38, 2.79, 27.9], [11.55, 2.81, 27.92], [11.45, 13.24, 28.27], [14.16, 9.27, 28.28], [16.62, 9.26, 28.3], [15.44, 13.29, 28.37], [18.54, 15.42, 28.99], [16.07, 15.47, 29.08], [9.61, 3.29, 29.17], [13.47, 3.29, 29.18], [1.6, 1.72, 13.9]], "top_of_the_easiest_route_A": [[3.85, 13.32, 0.49], [5.77, 9.19, 0.57], [1.87, 0.39, 0.6], [7.72, 13.39, 0.62], [9.62, 9.08, 0.72], [7.7, 3.83, 0.72], [3.85, 3.81, 0.73], [5.84, 0.43, 0.75], [3.9, 7.77, 0.75], [7.65, 7.78, 0.76], [5.75, 12.93, 1.84], [9.66, 12.9, 1.84], [5.78, 5.6, 29.63], [1.91, 5.6, 29.64], [3.81, 11.79, 30.14], [5.81, 10.52, 30.17], [9.56, 10.42, 30.26], [7.72, 11.92, 30.29], [3.84, 5.83, 30.94], [7.69, 5.84, 30.95], [3.8, 15.6, 31.25], [7.76, 15.66, 31.42], [1.91, 2.66, 31.47], [5.79, 2.66, 31.49], [11.55, 13.32, 0.49], [13.47, 9.19, 0.57], [9.57, 0.39, 0.6], [15.42, 13.39, 0.62], [17.32, 9.08, 0.72], [15.4, 3.83, 0.72], [11.55, 3.81, 0.73], [13.54, 0.43, 0.75], [11.6, 7.77, 0.75], [15.35, 7.78, 0.76], [13.45, 12.93, 1.84], [17.36, 12.9, 1.84], [13.48, 5.6, 29.63], [9.61, 5.6, 29.64], [11.51, 11.79, 30.14], [13.51, 10.52, 30.17], [17.26, 10.42, 30.26], [15.42, 11.92, 30.29], [11.54, 5.83, 30.94], [15.39, 5.84, 30.95], [11.5, 15.6, 31.25], [15.46, 15.66, 31.42], [9.61, 2.66, 31.47], [13.49, 2.66, 31.49], [5.78, 10.66, 2.47], [9.64, 10.64, 2.53], [4.56, 6.74, 2.75], [7.0, 6.75, 2.75], [1.27, 0.19, 2.95], [7.66, 4.51, 2.98], [3.91, 4.48, 3.0], [6.5, 0.19, 3.02], [9.74, 14.33, 3.72], [5.73, 14.35, 3.7], [7.69, 10.3, 3.8], [3.88, 10.28, 3.82], [1.92, 3.99, 4.2], [5.81, 3.85, 4.26], [7.64, 8.09, 4.54], [3.92, 8.06, 4.54], [1.89, 1.66, 4.76], [5.87, 1.58, 4.85], [7.73, 13.99, 4.94], [3.89, 13.84, 5.05], [7.71, 11.72, 5.66], [1.93, 7.54, 5.66], [3.88, 11.62, 5.74], [5.79, 7.59, 5.85], [3.86, 1.17, 6.04], [1.91, 5.25, 6.2], [5.81, 5.25, 6.21], [7.77, 1.21, 6.19], [7.74, 15.3, 6.89], [3.91, 15.27, 6.89], [9.61, 11.21, 6.99], [5.82, 11.22, 6.99], [3.86, 4.8, 7.42], [7.71, 4.82, 7.55], [9.61, 8.92, 7.59], [5.8, 8.97, 7.7], [3.87, 2.52, 8.01], [7.74, 2.54, 8.12], [5.83, 14.82, 8.18], [9.63, 14.86, 8.26], [3.85, 8.5, 8.87], [7.72, 8.45, 8.91], [9.62, 12.58, 8.92], [5.82, 12.57, 8.92], [3.87, 6.16, 9.32], [1.98, 2.1, 9.36], [5.79, 2.04, 9.32], [7.68, 6.17, 9.52], [5.82, 16.18, 10.09], [3.86, 12.18, 10.19], [9.62, 16.23, 10.21], [7.72, 12.08, 10.26], [2.0, 5.8, 10.66], [5.68, 5.63, 10.73], [3.85, 9.89, 10.76], [7.72, 9.75, 10.85], [1.96, 3.54, 11.21], [5.75, 3.27, 11.33], [3.92, 15.8, 11.43], [7.68, 15.77, 11.5], [5.73, 9.29, 12.04], [9.69, 9.31, 12.07], [3.87, 13.55, 12.14], [7.71, 13.52, 12.16], [7.81, 3.08, 12.53], [5.08, 7.05, 12.53], [2.62, 7.08, 12.56], [3.66, 3.1, 12.76], [0.55, 0.89, 13.23], [5.25, 1.21, 12.89], [9.64, 13.05, 13.42], [5.78, 13.04, 13.42], [5.77, 10.72, 13.88], [9.64, 10.74, 13.89], [7.72, 4.54, 14.39], [5.74, 5.83, 14.44], [1.97, 5.93, 14.54], [3.84, 4.47, 14.64], [7.7, 10.51, 15.19], [3.85, 10.5, 15.2], [7.72, 0.73, 15.48], [3.73, 0.72, 15.8], [9.63, 13.67, 15.73], [5.76, 13.68, 15.74], [7.68, 3.01, 16.24], [5.78, 7.16, 16.34], [9.64, 15.94, 16.39], [3.85, 2.98, 16.45], [3.85, 12.51, 16.48], [1.91, 7.27, 16.5], [7.69, 12.53, 16.49], [5.68, 15.91, 16.5], [7.66, 8.58, 16.52], [3.9, 8.56, 16.52], [5.82, 3.43, 17.63], [1.87, 3.45, 17.62], [5.78, 5.7, 18.25], [1.9, 5.71, 18.3], [6.99, 9.61, 18.52], [4.55, 9.59, 18.51], [10.24, 16.14, 18.74], [3.88, 11.84, 18.74], [7.63, 11.86, 18.76], [5.04, 16.14, 18.78], [1.8, 2.01, 19.48], [5.83, 1.98, 19.5], [3.86, 6.04, 19.57], [7.68, 6.07, 19.59], [9.62, 12.35, 19.96], [5.73, 12.49, 20.02], [3.9, 8.25, 20.3], [7.62, 8.28, 20.31], [9.64, 14.67, 20.55], [5.68, 14.76, 20.62], [3.81, 2.34, 20.71], [7.68, 2.48, 20.86], [3.83, 4.61, 21.42], [9.62, 8.8, 21.43], [7.68, 4.71, 21.51], [5.75, 8.74, 21.62], [7.68, 15.16, 21.83], [9.63, 11.08, 21.97], [5.73, 11.09, 21.97], [3.79, 15.12, 21.98], [3.82, 1.03, 22.66], [7.68, 1.04, 22.72], [1.93, 5.12, 22.74], [5.72, 5.11, 22.75], [7.68, 11.54, 23.18], [3.83, 11.51, 23.31], [1.92, 7.41, 23.34], [5.74, 7.35, 23.45], [7.67, 13.81, 23.8], [3.82, 13.78, 23.91], [5.73, 1.51, 23.96], [1.92, 1.47, 24.03], [7.69, 7.82, 24.62], [3.81, 7.86, 24.66], [1.93, 3.76, 24.67], [5.73, 3.76, 24.68], [7.66, 10.15, 25.06], [9.56, 14.24, 25.14], [5.77, 14.24, 25.16], [3.84, 10.12, 25.26], [5.73, 0.15, 25.86], [7.68, 4.16, 25.95], [1.92, 0.1, 25.99], [3.83, 4.24, 26.01], [9.52, 10.54, 26.4], [5.83, 10.63, 26.45], [7.7, 6.44, 26.52], [3.82, 6.58, 26.6], [9.54, 12.78, 26.98], [5.78, 12.92, 27.09], [7.62, 0.54, 27.22], [3.88, 0.56, 27.27], [5.81, 7.04, 27.8], [1.86, 7.03, 27.82], [7.68, 2.79, 27.9], [3.84, 2.82, 27.92], [3.74, 13.24, 28.27], [6.46, 9.27, 28.28], [8.91, 9.26, 28.3], [7.74, 13.3, 28.37], [10.83, 15.42, 28.99], [8.36, 15.47, 29.08], [1.91, 3.29, 29.17], [5.77, 3.29, 29.18], [13.48, 10.66, 2.47], [17.34, 10.64, 2.53], [12.26, 6.74, 2.75], [14.7, 6.75, 2.75], [8.98, 0.19, 2.95], [15.36, 4.51, 2.98], [11.62, 4.49, 3.0], [14.2, 0.19, 3.02], [17.43, 14.33, 3.71], [13.41, 14.35, 3.72], [15.39, 10.3, 3.8], [11.58, 10.29, 3.82], [9.62, 4.0, 4.2], [13.51, 3.85, 4.26], [15.34, 8.09, 4.54], [11.62, 8.07, 4.55], [9.61, 1.67, 4.75], [13.57, 1.58, 4.85], [15.42, 13.98, 4.94], [11.58, 13.86, 5.1], [15.41, 11.72, 5.66], [9.63, 7.54, 5.66], [11.57, 11.63, 5.76], [13.5, 7.6, 5.86], [11.56, 1.18, 6.06], [9.61, 5.26, 6.2], [13.51, 5.26, 6.21], [15.45, 1.22, 6.22], [15.43, 15.3, 6.88], [11.59, 15.3, 6.98], [17.32, 11.2, 6.98], [13.52, 11.24, 7.0], [11.56, 4.8, 7.42], [15.41, 4.84, 7.56], [17.32, 8.91, 7.58], [13.51, 8.99, 7.7], [11.57, 2.53, 8.03], [15.42, 2.56, 8.15], [13.55, 14.85, 8.23], [17.37, 14.82, 8.14], [11.55, 8.51, 8.86], [15.43, 8.5, 8.91], [17.33, 12.58, 8.9], [13.52, 12.6, 8.93], [11.57, 6.19, 9.3], [9.68, 2.09, 9.37], [13.47, 2.1, 9.39], [15.39, 6.23, 9.51], [13.54, 16.22, 10.15], [11.57, 12.18, 10.19], [17.37, 16.15, 10.08], [15.43, 12.15, 10.27], [9.71, 5.79, 10.65], [13.4, 5.72, 10.69], [11.55, 9.9, 10.76], [15.43, 9.8, 10.86], [9.69, 3.55, 11.21], [13.44, 3.43, 11.33], [11.6, 15.78, 11.44], [15.5, 15.9, 11.49], [13.44, 9.32, 12.04], [17.39, 9.32, 12.07], [11.57, 13.54, 12.15], [15.43, 13.62, 12.18], [15.46, 3.1, 12.52], [12.79, 7.07, 12.53], [10.33, 7.08, 12.55], [11.49, 3.03, 12.62], [8.42, 0.9, 13.23], [10.89, 0.85, 13.33], [17.35, 13.06, 13.43], [13.49, 13.09, 13.43], [13.48, 10.76, 13.87], [17.34, 10.75, 13.89], [15.43, 4.54, 14.39], [13.43, 5.81, 14.42], [9.68, 5.91, 14.51], [11.52, 4.42, 14.54], [15.4, 10.52, 15.19], [11.56, 10.51, 15.19], [15.41, 0.72, 15.53], [11.47, 0.67, 15.67], [17.33, 13.68, 15.74], [13.45, 13.68, 15.75], [15.4, 3.02, 16.25], [13.47, 7.15, 16.32], [17.35, 15.95, 16.37], [11.53, 2.94, 16.38], [11.54, 12.51, 16.48], [9.62, 7.26, 16.48], [15.39, 12.53, 16.49], [13.37, 15.91, 16.56], [15.34, 8.58, 16.52], [11.6, 8.56, 16.51], [13.49, 3.41, 17.6], [9.57, 3.44, 17.6], [13.47, 5.68, 18.23], [9.6, 5.7, 18.28], [14.68, 9.61, 18.51], [12.24, 9.59, 18.51], [17.97, 16.14, 18.72], [11.58, 11.84, 18.74], [15.33, 11.86, 18.76], [12.71, 16.14, 18.82], [9.51, 2.01, 19.47], [13.52, 1.99, 19.49], [11.55, 6.03, 19.56], [15.36, 6.06, 19.59], [17.32, 12.34, 19.96], [13.43, 12.49, 20.02], [11.6, 8.25, 20.29], [15.31, 8.28, 20.31], [17.35, 14.68, 20.53], [13.37, 14.75, 20.63], [11.51, 2.35, 20.71], [15.37, 2.48, 20.86], [11.53, 4.61, 21.42], [17.31, 8.8, 21.42], [15.37, 4.71, 21.51], [13.44, 8.74, 21.61], [15.38, 15.16, 21.83], [17.33, 11.08, 21.97], [13.42, 11.08, 21.97], [11.49, 15.12, 21.99], [11.51, 1.03, 22.66], [15.37, 1.05, 22.72], [9.63, 5.12, 22.74], [13.42, 5.11, 22.75], [15.38, 11.54, 23.18], [11.53, 11.51, 23.32], [9.62, 7.41, 23.34], [13.43, 7.35, 23.45], [15.37, 13.81, 23.79], [11.52, 13.78, 23.92], [13.42, 1.51, 23.96], [9.62, 1.47, 24.04], [15.39, 7.82, 24.62], [11.51, 7.86, 24.66], [9.63, 3.76, 24.68], [13.43, 3.76, 24.68], [15.36, 10.15, 25.06], [17.26, 14.24, 25.13], [13.47, 14.24, 25.16], [11.54, 10.12, 25.26], [13.43, 0.15, 25.86], [15.38, 4.16, 25.95], [9.62, 0.1, 25.99], [11.53, 4.24, 26.02], [17.22, 10.54, 26.4], [13.53, 10.63, 26.45], [15.4, 6.44, 26.52], [11.52, 6.58, 26.6], [17.24, 12.78, 26.98], [13.48, 12.92, 27.09], [15.32, 0.54, 27.22], [11.58, 0.55, 27.27], [13.51, 7.04, 27.8], [9.55, 7.03, 27.82], [15.38, 2.79, 27.9], [11.54, 2.82, 27.92], [11.44, 13.24, 28.27], [14.16, 9.27, 28.28], [16.61, 9.26, 28.3], [15.44, 13.3, 28.37], [18.53, 15.42, 28.99], [16.06, 15.47, 29.08], [9.61, 3.29, 29.17], [13.47, 3.29, 29.18], [2.92, 1.02, 13.6]]}, "notes_on_the_results": {"doubts": ["For the Si vacancy, in the perfect crystal: the final single point at its highest point in any direction is magnetic, which lowers it by 0.08 eV in r²SCAN, and it wasn't relaxed in that state."]}, "run_times": ["search for forms and paths on the learned potential PET-MAD, 4 runs (217 to 385 atoms): 4 to 38,082 s each on 16 vCPUs (AMD EPYC, AMD EPYC 9755).", "r²SCAN relaxations of forms, paths and saddles in the DFT code, 91 runs (383 to 385 atoms): 122 to 9,492 s each on 16 vCPUs (AMD EPYC, AMD EPYC 9755, Intel Xeon, Intel Xeon 6975P-C, Intel Xeon Platinum 8259CL).", "search for forms and paths on the learned potential PET-MAD, 73 runs (215 to 385 atoms): 4 to 6,759 s each on 8 vCPUs (AMD EPYC, AMD EPYC 9755, Intel Xeon).", "r²SCAN single point, with a search for lower electronic states, in the DFT code, 47 runs (383 to 385 atoms): 16 to 92 s each on one H100.", "HSE06 stresses of the perfect crystal, for its lattice, in the DFT code (2 atoms): 7 s on 16 vCPUs (AMD EPYC).", "HSE06 single point, with a search for lower electronic states, in the DFT code, 16 runs (216 to 385 atoms): 23 to 199 s each on one H100.", "r²SCAN electronic permittivity of the perfect crystal (2 atoms): 3 s on 16 vCPUs (AMD EPYC).", "DD-PBE0 stresses of the perfect crystal, for its lattice, in the DFT code (2 atoms): 12 s on 16 vCPUs (AMD EPYC).", "DD-PBE0 single point, with a search for lower electronic states, in the DFT code, 14 runs (217 to 385 atoms): 25 to 121 s each on one H100.", "PBEsol stresses of the perfect crystal, for its lattice, in the DFT code (2 atoms): 3 s on 16 vCPUs (AMD EPYC).", "PBEsol single point, with a search for lower electronic states, in the DFT code, 11 runs (383 to 385 atoms): 12 to 32 s each on one H100.", "r²SCAN relaxations of forms, paths and saddles in the DFT code, 24 runs (385 atoms): 17 to 119 s each on one H100.", "force constants on the learned potential PET-MAD, from which DFT's optimiser starts (385 atoms): 129 s on 8 vCPUs (AMD EPYC 9755).", "r²SCAN single point, with a search for lower electronic states, in the DFT code (384 atoms): 252 s on 16 vCPUs (AMD EPYC).", "DD-PBE0 single point, with a search for lower electronic states, in the DFT code, 4 runs (215 to 384 atoms): 26 to 92 s each on one H200.", "PBEsol single point, with a search for lower electronic states, in the DFT code (384 atoms): 160 s on 16 vCPUs (AMD EPYC).", "r²SCAN band edges of the perfect crystal (2 atoms): 3 s on 16 vCPUs (AMD EPYC).", "HSE06 band edges of the perfect crystal (2 atoms): 5 s on 16 vCPUs (AMD EPYC).", "DD-PBE0 band edges of the perfect crystal (2 atoms): 5 s on 16 vCPUs (AMD EPYC).", "PBEsol band edges of the perfect crystal (2 atoms): 3 s on 16 vCPUs (AMD EPYC).", "r²SCAN relaxations of forms, paths and saddles in the DFT code, 56 runs (215 to 217 atoms): 52 to 12,472 s each on 8 vCPUs (AMD EPYC, AMD EPYC 9755, Intel Xeon, Intel Xeon 6975P-C).", "r²SCAN single point, with a search for lower electronic states, in the DFT code, 6 runs (215 to 217 atoms): 214 to 1,288 s each on 8 vCPUs (AMD EPYC, AMD EPYC 9755, Intel Xeon).", "HSE06 single point, with a search for lower electronic states, in the DFT code, 2 runs (215 atoms): 22 to 56 s each on one H200.", "PBEsol single point, with a search for lower electronic states, in the DFT code, 6 runs (215 to 217 atoms): 145 to 642 s each on 8 vCPUs (AMD EPYC, AMD EPYC 9755, Intel Xeon)."]}